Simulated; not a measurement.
{"material": "P-62m NaO(0001) on Pmc2₁ InGaN₂(100) [wurtzite (11-20)]", "family": "junctions of semiconductors and insulators", "design": {"substrate": "InGaN2", "film": "NaO", "fit": 1}, "method": "One abrupt interface between two stoichiometric slabs in vacuum, at 0 K, with the film strained to the substrate. Indices are on the axes of each space group's standard setting. Each crystal was relaxed beforehand in r²SCAN+rVV10 in VASP. The learned potential PET-MAD ranked its faces and endings, and with D3 chose the arrangement, and but for magnetic metals and some other magnets set the film's thinning and inner displacements and each slab's far face, which DFT holds as they are. r²SCAN+rVV10 in our DFT code (PAW, 480 eV, dipole correction) relaxed up to 6 Å on each side of the interface, and the same atoms of each slab alone, for up to three pairs of endings. The values are those of the pair with the highest work of separation less the cost of its two cuts, which is the potential's less what the bare slabs gain in DFT. Band edges are those of the unstrained bulk crystals in HSE06, plus any spin–orbit shift from r²SCAN in VASP, lined up by the atoms' potentials in each slab's middle, and followed to the interface along any field there.", "check_against_measurements": {"summary": "The valence offsets were compared with published measurements on 103 pairs, whatever face was measured, and the conduction offsets on 40, many of them derived from measured gaps. They were 0.91 and 0.93 eV off (root mean square). Half of the valence offsets were within 0.38 eV, but 19 missed by over 1 eV, and the worst by 3.9 eV. Sorted afterwards, those with a face that is said to be made neutral by a partly filled plane, or with a warning of a field, did no better than predicting no change, and those with a gap of over 6 eV were about 1.2 eV off. The work and the dipole are unchecked. About a fifth of the library was added after this comparison: most of its magnets, ordered alloys and semimetals, every crystal of over 24 atoms, and those with Pr, Nd or a noble gas.", "properties": {"valence offset": {"bar": "missed, with a mean error in a change of 0.92 eV, against a bar of 0.35 and 1.76 for predicting no change", "least_change_taken_as_resolved": "0.95 eV"}, "conduction offset": {"bar": "missed, with a mean error in a change of 0.70 eV, against a bar of 0.35 and 1.42 for predicting no change", "least_change_taken_as_resolved": "0.95 eV"}}}, "warnings": ["Under this face, InGaN₂'s ordered cell has planes with unlike shares of In and Ga, where a random alloy's are alike. So its bare levels and the values belong to this ordering and ending, and needn't be the alloy's.", "InGaN₂ is a small ordered cell, which stands for a crystal whose mixed atoms are usually disordered. Its gap and band edges may differ from a random one's by a few tenths of an eV.", "Nothing tests how far the two crystals would react in time, or whether this interface could be grown. Other faces, endings or oxygen contents can give very different values."], "caution": "Some of these results are doubtful; see the notes after them.", "substrate": {"formula": "InGaN2", "space_group": "Pmc2_1", "lattice_lengths_A": [3.341, 5.848, 5.45], "face": "(100)", "cells_in_the_ending": 1, "outer_planes_before_relaxing": "Ga₂N₂, In₂N₂ at 1.7 Å", "on_the_relaxed_bare_face": "each element's outermost atom lies at a depth of 0.0 Å for N, 0.3 Å for Ga and 1.6 Å for In", "hse06_gap_eV": 1.59, "r2scan_rvv10_gap_without_spin_orbit_coupling_eV": 0.82, "spin_orbit_coupling_included": true, "bare_ionisation_energy_eV": 6.71, "bare_electron_affinity_eV": 5.11}, "film": {"formula": "NaO", "space_group": "P-62m", "lattice_lengths_A": [6.106, 6.106, 4.4], "face": "(0001)", "cells_in_the_ending": 2, "outer_planes_before_relaxing": "O₂, Na₃ at 0.8 Å, O₂ at 1.5 Å, O₂ at 2.2 Å", "on_the_relaxed_bare_face": "each element's outermost atom lies at a depth of 0.0 Å for O and 0.1 Å for Na", "note": "The lattice lengths are the unstrained crystal's, and the bare levels the strained film's.", "hse06_gap_eV": 3.98, "r2scan_rvv10_gap_without_spin_orbit_coupling_eV": 2.45, "spin_orbit_coupling_included": false, "bare_ionisation_energy_eV": 4.43, "bare_electron_affinity_eV": 0.46}, "fit": "2 cells of NaO(0001) on 2 of InGaN₂(100), with [11-20] along [010], in 63.7 Å² and 232 atoms; the film is strained by +3.1% and −4.2% in the plane and +0.6% along its normal", "values": {"valence_offset_eV": -1.29, "conduction_offset_eV": 1.09, "work_of_separation_J_per_m2": 1.17, "shortest_distance_across_A": 1.93, "interface_dipole_eV": -3.57, "alignment": "straddling (type I), with the lower conduction edge in InGaN₂ and the higher valence edge in InGaN₂"}, "standard_errors": {"work_of_separation_J_per_m2": 0.02, "valence_offset_eV": 0.11, "conduction_offset_eV": 0.11, "interface_dipole_eV": 0.7, "shortest_distance_across_A": 0.12}, "definitions": {"valence_offset_eV": "The film's valence edge less the substrate's.", "conduction_offset_eV": "The film's conduction edge less the substrate's.", "work_of_separation_J_per_m2": "The energy to part the interface into two relaxed slabs, with the film still strained.", "shortest_distance_across_A": "The shortest distance between an atom of the substrate and one of the film.", "interface_dipole_eV": "How far joining raises the film's levels against the substrate's, from where a common vacuum level puts them.", "standard_errors": "Rough allowances for tied endings, a field in a slab, charge in r²SCAN's bands or a semimetal's gap on the k-mesh. They aren't statistical, and leave out the method's own error."}, "search": ["the learned potential PET-MAD, with D3's dispersion, relaxed 32 placings of 2 pairs of endings, and has a work of separation of 1.19 J/m² for this one", "InGaN₂ ends, before relaxing and in one cell of its face, in Ga₂N₂, In₂N₂ at 1.7 Å", "NaO(0001) is made neutral by a partly filled outer plane, and ends, before relaxing and in 2 cells of its face, in O₂, Na₃ at 0.8 Å, O₂ at 1.5 Å, O₂ at 2.2 Å", "InGaN₂'s indices are on its ordered cell's axes, and its (100) is the (11-20) face of its parent wurtzite"], "other_endings": ["in the same DFT with InGaN₂ ending in In₂N₂, Ga₂N₂ at 1.7 Å, which ranks 0.03 J/m² behind: valence offset −1.07 eV, conduction offset +1.31 eV, dipole −2.17 eV and work of separation 1.13 J/m², with a bare ionisation energy of 5.53 eV for InGaN₂ and O–In nearest across (its joined cell's furthest atom, of O, moved 1.54 Å; less sure, for a rearranged joined cell and a rearranged bare slab)", "another pair of endings ties with the first, in this ranking or in the potential's alone, so its values could have come first"], "bonding": "shortest distance across 1.93 Å (O–Ga, the film's atom first); contacts within 1.17 times their covalent radii and 0.7 Å of both atoms' shortest: O–Ga 3.1 per nm² at 1.93–1.95 Å, Na–N 6.3 per nm² at 2.20–2.61 Å, Na–Ga 1.6 per nm² at 2.79 Å", "structure": {"cell_A": [[0.0, 5.848, 0.0], [-10.899, 0.0, 0.0], [0.0, 0.0, 60.48]], "symbols": "In In N N Ga Ga N N In In N N Ga Ga N N In In N N Ga Ga N N In In N N Ga Ga N N In In N N Ga Ga N N In In N N Ga Ga N N In In N N Ga Ga N N In In N N Ga Ga N N In In N N Ga Ga N N In In N N Ga Ga N N In In N N Ga Ga N N In In N N Ga Ga N N In In N N Ga Ga N N In In N N Ga Ga N N O O Na Na Na O O O O Na Na Na Na Na Na O O O O O O Na Na Na Na Na Na O O O O O O Na Na Na Na Na Na O O O O O O Na Na Na Na Na Na O O O O O O Na Na Na Na Na Na O O O O O O Na Na Na Na Na Na O O O O O O Na Na Na Na Na Na O O O O O O Na Na Na Na Na Na O O O O O O Na Na Na Na Na Na O O O O Na Na Na O O", "substrate_atoms": 112, "positions_from_the_learned_potential_A": [[-5.34, 4.96, 7.09], [-2.61, 0.89, 7.1], [-3.28, 4.76, 6.99], [-0.56, 1.09, 6.99], [-2.72, 3.87, 8.61], [-5.45, 1.98, 8.61], [-0.78, 3.75, 8.6], [-3.5, 2.1, 8.6], [-5.45, 4.83, 10.3], [-2.72, 1.01, 10.31], [-3.27, 4.77, 10.31], [-0.55, 1.08, 10.3], [-2.72, 3.86, 11.97], [-5.44, 1.99, 11.97], [-0.77, 3.76, 11.97], [-3.5, 2.09, 11.97], [-5.45, 4.84, 13.64], [-2.72, 1.01, 13.64], [-3.28, 4.77, 13.64], [-0.55, 1.08, 13.64], [-2.72, 3.86, 15.31], [-5.44, 1.99, 15.31], [-0.77, 3.76, 15.31], [-3.5, 2.09, 15.31], [-5.45, 4.84, 16.98], [-2.72, 1.01, 16.98], [-3.28, 4.77, 16.98], [-0.55, 1.08, 16.98], [-2.72, 3.86, 18.65], [-5.44, 1.99, 18.65], [-0.77, 3.76, 18.65], [-3.5, 2.09, 18.65], [-5.45, 4.84, 20.32], [-2.72, 1.01, 20.32], [-3.28, 4.77, 20.32], [-0.55, 1.08, 20.32], [-2.72, 3.86, 21.99], [-5.44, 1.99, 21.99], [-0.77, 3.76, 21.99], [-3.5, 2.09, 21.99], [-5.45, 4.84, 23.66], [-2.72, 1.01, 23.66], [-3.28, 4.77, 23.66], [-0.55, 1.08, 23.66], [-2.71, 3.84, 25.29], [-5.45, 1.98, 25.34], [-0.76, 3.78, 25.36], [-3.5, 2.07, 25.35], [-5.47, 4.81, 27.03], [-2.82, 0.98, 27.1], [-3.29, 4.75, 26.96], [-0.64, 1.07, 26.89], [-2.66, 3.62, 28.37], [-5.41, 2.03, 28.67], [-0.84, 3.78, 28.74], [-3.5, 2.04, 28.81], [-10.79, 4.96, 7.09], [-8.06, 0.89, 7.1], [-8.73, 4.76, 6.99], [-6.01, 1.09, 6.99], [-8.17, 3.87, 8.61], [-10.9, 1.98, 8.61], [-6.23, 3.75, 8.6], [-8.95, 2.1, 8.6], [-10.9, 4.83, 10.3], [-8.17, 1.01, 10.31], [-8.72, 4.77, 10.31], [-6.0, 1.08, 10.3], [-8.17, 3.86, 11.97], [-10.89, 1.99, 11.97], [-6.22, 3.76, 11.97], [-8.95, 2.09, 11.97], [-10.9, 4.84, 13.64], [-8.17, 1.01, 13.64], [-8.73, 4.77, 13.64], [-6.0, 1.08, 13.64], [-8.17, 3.86, 15.31], [-10.89, 1.99, 15.31], [-6.22, 3.76, 15.31], [-8.95, 2.09, 15.31], [-10.9, 4.84, 16.98], [-8.17, 1.01, 16.98], [-8.73, 4.77, 16.98], [-6.0, 1.08, 16.98], [-8.17, 3.86, 18.65], [-10.89, 1.99, 18.65], [-6.22, 3.76, 18.65], [-8.95, 2.09, 18.65], [-10.9, 4.84, 20.32], [-8.17, 1.01, 20.32], [-8.73, 4.77, 20.32], [-6.0, 1.08, 20.32], [-8.17, 3.86, 21.99], [-10.89, 1.99, 21.99], [-6.22, 3.76, 21.99], [-8.95, 2.09, 21.99], [-10.9, 4.84, 23.66], [-8.17, 1.01, 23.66], [-8.73, 4.77, 23.66], [-6.0, 1.08, 23.66], [-8.17, 3.87, 25.31], [-10.88, 2.0, 25.26], [-6.23, 3.76, 25.31], [-8.94, 2.08, 25.35], [-10.9, 4.89, 27.06], [-8.13, 1.05, 27.1], [-8.75, 4.84, 26.93], [-5.97, 1.05, 27.01], [-8.1, 3.84, 28.48], [-10.86, 2.2, 28.22], [-6.25, 3.7, 28.58], [-9.08, 2.21, 28.64], [-10.88, 4.55, 52.31], [-2.32, 1.63, 53.49], [-1.61, 3.64, 53.45], [-3.48, 0.03, 52.62], [-0.3, 0.95, 52.68], [-1.33, 5.02, 51.76], [-2.43, 1.95, 51.99], [-4.98, 4.92, 51.24], [-9.52, 1.71, 51.14], [-0.82, 3.13, 50.65], [-4.05, 2.98, 50.68], [-2.36, 0.29, 50.24], [-6.6, 0.25, 50.38], [-10.11, 5.58, 50.41], [-8.01, 3.12, 50.42], [-4.45, 5.11, 49.81], [-9.95, 2.02, 49.71], [-0.85, 4.97, 48.9], [-2.64, 2.11, 48.98], [-6.35, 2.08, 49.1], [-8.13, 4.96, 49.09], [-2.84, 4.18, 48.22], [-4.5, 0.98, 48.29], [-0.65, 1.26, 48.2], [-8.34, 1.22, 48.26], [-9.94, 3.83, 48.21], [-6.06, 4.16, 48.32], [-0.82, 5.0, 47.37], [-2.67, 2.08, 47.45], [-6.34, 2.06, 47.56], [-8.09, 4.96, 47.56], [-4.48, 5.01, 46.79], [-9.93, 2.09, 46.79], [-1.01, 3.14, 46.02], [-4.47, 2.84, 46.02], [-2.49, 0.22, 46.02], [-6.46, 0.22, 46.02], [-9.92, 5.76, 46.02], [-7.94, 3.14, 46.02], [-4.48, 5.01, 45.26], [-9.93, 2.09, 45.26], [-0.85, 4.99, 44.58], [-2.66, 2.06, 44.58], [-6.3, 2.06, 44.58], [-8.11, 4.99, 44.58], [-2.84, 4.17, 43.81], [-4.48, 0.94, 43.81], [-0.66, 1.24, 43.81], [-8.29, 1.24, 43.81], [-9.92, 3.86, 43.81], [-6.11, 4.17, 43.81], [-0.85, 4.99, 43.04], [-2.66, 2.06, 43.04], [-6.29, 2.06, 43.04], [-8.1, 4.99, 43.04], [-4.48, 5.01, 42.36], [-9.93, 2.09, 42.36], [-1.01, 3.14, 41.6], [-4.47, 2.84, 41.6], [-2.49, 0.22, 41.6], [-6.46, 0.22, 41.6], [-9.92, 5.76, 41.6], [-7.94, 3.14, 41.6], [-4.48, 5.01, 40.83], [-9.93, 2.09, 40.83], [-0.85, 4.99, 40.16], [-2.66, 2.06, 40.16], [-6.3, 2.06, 40.16], [-8.11, 4.99, 40.16], [-2.84, 4.17, 39.38], [-4.48, 0.94, 39.38], [-0.66, 1.24, 39.38], [-8.29, 1.24, 39.38], [-9.92, 3.86, 39.38], [-6.11, 4.17, 39.38], [-0.85, 4.99, 38.61], [-2.66, 2.06, 38.61], [-6.29, 2.06, 38.61], [-8.1, 4.99, 38.61], [-4.48, 5.01, 37.93], [-9.93, 2.09, 37.93], [-1.01, 3.14, 37.17], [-4.47, 2.84, 37.17], [-2.49, 0.22, 37.17], [-6.46, 0.22, 37.17], [-9.92, 5.76, 37.17], [-7.94, 3.14, 37.17], [-4.48, 5.01, 36.41], [-9.93, 2.09, 36.41], [-0.87, 4.95, 35.56], [-2.64, 2.04, 35.59], [-6.29, 2.08, 35.76], [-8.12, 5.0, 35.74], [-2.89, 4.16, 34.92], [-4.5, 0.94, 34.96], [-0.64, 1.22, 34.94], [-8.26, 1.26, 34.99], [-9.9, 3.87, 34.96], [-6.13, 4.17, 34.97], [-0.87, 5.0, 34.02], [-2.66, 2.04, 34.05], [-6.3, 2.07, 34.22], [-8.1, 5.01, 34.21], [-4.51, 4.99, 33.6], [-9.91, 2.12, 33.54], [-1.01, 3.05, 32.89], [-4.62, 2.81, 32.64], [-2.63, 0.2, 32.67], [-6.35, 0.29, 32.69], [-9.78, 5.81, 32.82], [-7.94, 3.11, 32.72], [-4.4, 4.95, 32.09], [-10.11, 2.04, 32.04], [-6.36, 2.14, 31.33], [-8.31, 4.86, 31.32], [-8.32, 1.25, 30.53], [-10.19, 3.69, 30.5], [-6.06, 4.64, 30.56], [-6.09, 1.13, 30.23], [-8.67, 5.08, 29.87]], "relaxed_positions_A": [[-5.34, 4.96, 7.09], [-2.61, 0.89, 7.1], [-3.28, 4.76, 6.99], [-0.56, 1.09, 6.99], [-2.72, 3.87, 8.61], [-5.45, 1.98, 8.61], [-0.78, 3.75, 8.6], [-3.5, 2.1, 8.6], [-5.45, 4.83, 10.3], [-2.72, 1.01, 10.31], [-3.27, 4.77, 10.31], [-0.55, 1.08, 10.3], [-2.72, 3.86, 11.97], [-5.44, 1.99, 11.97], [-0.77, 3.76, 11.97], [-3.5, 2.09, 11.97], [-5.45, 4.84, 13.64], [-2.72, 1.01, 13.64], [-3.28, 4.77, 13.64], [-0.55, 1.08, 13.64], [-2.72, 3.86, 15.31], [-5.44, 1.99, 15.31], [-0.77, 3.76, 15.31], [-3.5, 2.09, 15.31], [-5.45, 4.84, 16.98], [-2.72, 1.01, 16.98], [-3.28, 4.77, 16.98], [-0.55, 1.08, 16.98], [-2.72, 3.86, 18.65], [-5.44, 1.99, 18.65], [-0.77, 3.76, 18.65], [-3.5, 2.09, 18.65], [-5.45, 4.84, 20.32], [-2.72, 1.01, 20.32], [-3.28, 4.77, 20.32], [-0.55, 1.08, 20.32], [-2.72, 3.86, 21.99], [-5.44, 1.99, 21.99], [-0.77, 3.76, 21.99], [-3.5, 2.09, 21.99], [-5.45, 4.84, 23.66], [-2.72, 1.01, 23.66], [-3.28, 4.77, 23.66], [-0.55, 1.08, 23.66], [-2.71, 3.84, 25.29], [-5.45, 1.98, 25.34], [-0.76, 3.78, 25.36], [-3.49, 2.07, 25.35], [-5.46, 4.82, 27.02], [-2.82, 0.98, 27.09], [-3.29, 4.75, 26.95], [-0.64, 1.08, 26.9], [-2.66, 3.63, 28.36], [-5.4, 2.04, 28.67], [-0.84, 3.8, 28.74], [-3.49, 2.05, 28.82], [-10.79, 4.96, 7.09], [-8.06, 0.89, 7.1], [-8.73, 4.76, 6.99], [-6.01, 1.09, 6.99], [-8.17, 3.87, 8.61], [-10.9, 1.98, 8.61], [-6.23, 3.75, 8.6], [-8.95, 2.1, 8.6], [-10.9, 4.83, 10.3], [-8.17, 1.01, 10.31], [-8.72, 4.77, 10.31], [-6.0, 1.08, 10.3], [-8.17, 3.86, 11.97], [-10.89, 1.99, 11.97], [-6.22, 3.76, 11.97], [-8.95, 2.09, 11.97], [-10.9, 4.84, 13.64], [-8.17, 1.01, 13.64], [-8.73, 4.77, 13.64], [-6.0, 1.08, 13.64], [-8.17, 3.86, 15.31], [-10.89, 1.99, 15.31], [-6.22, 3.76, 15.31], [-8.95, 2.09, 15.31], [-10.9, 4.84, 16.98], [-8.17, 1.01, 16.98], [-8.73, 4.77, 16.98], [-6.0, 1.08, 16.98], [-8.17, 3.86, 18.65], [-10.89, 1.99, 18.65], [-6.22, 3.76, 18.65], [-8.95, 2.09, 18.65], [-10.9, 4.84, 20.32], [-8.17, 1.01, 20.32], [-8.73, 4.77, 20.32], [-6.0, 1.08, 20.32], [-8.17, 3.86, 21.99], [-10.89, 1.99, 21.99], [-6.22, 3.76, 21.99], [-8.95, 2.09, 21.99], [-10.9, 4.84, 23.66], [-8.17, 1.01, 23.66], [-8.73, 4.77, 23.66], [-6.0, 1.08, 23.66], [-8.17, 3.87, 25.31], [-10.88, 2.01, 25.26], [-6.23, 3.76, 25.31], [-8.94, 2.08, 25.35], [-10.89, 4.9, 27.06], [-8.13, 1.05, 27.1], [-8.74, 4.84, 26.93], [-5.97, 1.06, 27.0], [-8.08, 3.85, 28.47], [-10.85, 2.21, 28.22], [-6.23, 3.71, 28.58], [-9.07, 2.22, 28.63], [-10.89, 4.53, 52.34], [-2.33, 1.61, 53.51], [-1.61, 3.62, 53.47], [-3.48, 0.01, 52.65], [-0.3, 0.93, 52.7], [-1.33, 5.0, 51.78], [-2.43, 1.93, 52.01], [-4.98, 4.9, 51.26], [-9.52, 1.69, 51.17], [-0.83, 3.1, 50.67], [-4.05, 2.96, 50.7], [-2.37, 0.27, 50.26], [-6.6, 0.23, 50.4], [-10.12, 5.56, 50.43], [-8.01, 3.1, 50.44], [-4.45, 5.09, 49.83], [-9.95, 2.0, 49.73], [-0.86, 4.95, 48.92], [-2.65, 2.08, 49.0], [-6.35, 2.06, 49.12], [-8.13, 4.94, 49.11], [-2.84, 4.16, 48.24], [-4.5, 0.96, 48.31], [-0.66, 1.24, 48.22], [-8.34, 1.2, 48.28], [-9.94, 3.81, 48.24], [-6.06, 4.14, 48.34], [-0.83, 4.98, 47.39], [-2.67, 2.05, 47.47], [-6.34, 2.04, 47.58], [-8.09, 4.93, 47.58], [-4.48, 4.99, 46.81], [-9.93, 2.07, 46.81], [-1.02, 3.12, 46.04], [-4.48, 2.82, 46.04], [-2.49, 0.19, 46.04], [-6.47, 0.2, 46.04], [-9.93, 5.74, 46.04], [-7.94, 3.12, 46.04], [-4.48, 4.99, 45.28], [-9.93, 2.07, 45.28], [-0.85, 4.97, 44.6], [-2.66, 2.04, 44.6], [-6.3, 2.04, 44.6], [-8.11, 4.97, 44.6], [-2.84, 4.15, 43.83], [-4.48, 0.92, 43.83], [-0.67, 1.22, 43.83], [-8.29, 1.22, 43.83], [-9.93, 3.84, 43.83], [-6.12, 4.14, 43.83], [-0.85, 4.97, 43.06], [-2.66, 2.04, 43.06], [-6.3, 2.04, 43.06], [-8.11, 4.97, 43.06], [-4.48, 4.99, 42.38], [-9.93, 2.07, 42.38], [-1.02, 3.12, 41.62], [-4.48, 2.82, 41.62], [-2.49, 0.19, 41.62], [-6.47, 0.2, 41.62], [-9.93, 5.74, 41.62], [-7.94, 3.12, 41.62], [-4.48, 4.99, 40.86], [-9.93, 2.07, 40.86], [-0.85, 4.97, 40.18], [-2.66, 2.04, 40.18], [-6.3, 2.04, 40.18], [-8.11, 4.97, 40.18], [-2.84, 4.15, 39.4], [-4.48, 0.92, 39.4], [-0.67, 1.22, 39.4], [-8.29, 1.22, 39.4], [-9.93, 3.84, 39.4], [-6.12, 4.14, 39.4], [-0.85, 4.97, 38.63], [-2.66, 2.04, 38.63], [-6.3, 2.04, 38.63], [-8.11, 4.97, 38.63], [-4.48, 4.99, 37.95], [-9.93, 2.07, 37.95], [-1.02, 3.12, 37.19], [-4.48, 2.82, 37.19], [-2.49, 0.19, 37.19], [-6.47, 0.2, 37.19], [-9.93, 5.74, 37.19], [-7.94, 3.12, 37.19], [-4.48, 4.99, 36.43], [-9.93, 2.07, 36.43], [-0.87, 4.93, 35.6], [-2.63, 2.02, 35.64], [-6.29, 2.07, 35.78], [-8.12, 4.99, 35.76], [-2.89, 4.13, 34.94], [-4.5, 0.92, 34.97], [-0.64, 1.19, 34.96], [-8.26, 1.25, 34.99], [-9.9, 3.85, 34.96], [-6.13, 4.16, 34.98], [-0.86, 4.97, 34.06], [-2.66, 2.01, 34.1], [-6.3, 2.05, 34.24], [-8.11, 4.99, 34.22], [-4.51, 4.96, 33.62], [-9.92, 2.09, 33.57], [-1.02, 3.02, 32.88], [-4.63, 2.81, 32.62], [-2.62, 0.16, 32.7], [-6.36, 0.26, 32.7], [-9.77, 5.81, 32.81], [-7.94, 3.1, 32.7], [-4.41, 4.96, 32.11], [-10.09, 2.06, 32.06], [-6.36, 2.11, 31.34], [-8.3, 4.87, 31.33], [-8.3, 1.25, 30.51], [-10.18, 3.68, 30.49], [-6.03, 4.67, 30.55], [-6.08, 1.14, 30.23], [-8.66, 5.08, 29.87]], "largest_force_eV_per_A": 0.042}, "notes_on_the_results": {"warnings": ["NaO's bare levels, and so the dipole, are those of its partly filled plane, and may be far from a real surface's. So may the line-up, where the crystals hardly bond.", "Alone, the slab of NaO has rearranged, moving an atom of Na by 1.6 Å. Its bare levels are that slab's, and the work is measured against it."]}, "run_times": ["structure search with the learned potential PET-MAD and D3 (232 atoms): 679 s on 16 vCPUs (AMD EPYC).", "r²SCAN+rVV10 potentials and edges of a bulk crystal in our DFT code, 2 runs (8 to 12 atoms): 4 to 7 s each on 16 vCPUs (AMD EPYC).", "HSE06 band edges of a bulk crystal in our DFT code, 2 runs (8 to 12 atoms): 8 to 22 s each on 16 vCPUs (AMD EPYC).", "r²SCAN+rVV10 relaxation of a slab in our DFT code, 5 runs (112 to 232 atoms): 113 to 995 s each on 16 vCPUs (Intel Xeon).", "r²SCAN+rVV10 single point of a slab in our DFT code, 5 runs (112 to 232 atoms): 61 to 259 s each on 16 vCPUs (Intel Xeon)."]}